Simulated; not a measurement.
{"film": "amorphous In–Ga–Zn oxide (In:Ga:Zn = 1:4:1)", "defect": "an added H₂ molecule", "series": "H₂ molecules in amorphous In–Ga–Zn oxide (In:Ga:Zn = 1:4:1), from site to site", "method": "Plane-wave PAW DFT in our DFT code, at the one k-point (¼, ¼, ¼) and at the film's own fixed lattice. r²SCAN found the structures, with the middle of a smooth cutoff at 330 eV in the searches and then at 540 eV. HSE06, DD-PBE0 and HISS are single points at those structures, at 510 eV. DD-PBE0 has 1/ε∞ = 0.294 of exact exchange, by the film's calculated ε∞, and HISS is a double range-separated hybrid. An even number of electrons was relaxed without spin, and then tested for a lower magnetic state in r²SCAN, but in the hybrids only at saddles with a narrow gap. \"HSE06, relaxed\" is no single point, but has each structure converged again in HSE06. At each charge DFT relaxed starting structures about the site, and for a full shell that stayed there a learned potential proposed more. The lowest form at the site was taken, which needn't be the lowest in the cell. Where hops were searched, it then settled, step by step, into any lower minimum that it reaches with its electrons kept, either over less than 0.2 eV or, if that minimum is no hop away, by a way no higher than its lowest hop. Values are for the settled form unless they say otherwise. Only intact H₂ was searched, and a split pair may lie lower. Its turning is treated as a harmonic vibration, which is crude in a wide void. A hop moves an O or H by over 1.5 Å to another site, or changes what an H is bonded to. It keeps any trapped electrons at every minimum and saddle on its way, and in r²SCAN has a barrier back of at least 0.15 eV. Its barrier is r²SCAN's highest saddle over the start, with no zero-point energy or correction for images. Where it has several, those within 0.1 eV of that one were tested too, and some lower ones, as where its prefactor is large. Its rate adds the waiting time over any of them that lengthens the wait by a quarter or more in some method. An untested one may still be the slowest. A rate is along that one way, and counts no time in any minimum but the start. A hop's end may fall further. A single hop may be undone, so these aren't the activation energies of diffusion. Climbing-image nudged elastic bands (NEBs) ran towards the likeliest neighbouring minima. A saddle was sought at each hump, and any that converged was relaxed down both sides, until saddles, or NEBs with no hump, joined the two ends, or a few rounds had run. The lowest hops found are given, with each sort of end in turn. Rates are from harmonic transition-state theory with quantum modes and no thermal expansion, times Skodje and Truhlar's tunnelling factor for a parabolic barrier. A prefactor is one saddle's rate divided by exp(−barrier/kT), so it includes the zero-point energy, which the barrier leaves out. Every method's rate has r²SCAN's prefactor, in which any other mode within 15 cm⁻¹ of zero counts as 15. The modes are the whole cell's, at the lower cutoff. Structures and charges are r²SCAN's. In, Ga and Zn count as bonded to O within 2.65, 2.35 and 2.5 Å, and to H within 2.45, 2.2 and 2.25. A bond to O is broken or made if it passes that by 0.15 Å on both sides. Coordinates are in Å from the O, the vacant site, the H or the middle of two H.", "film's_making": "The film is modelled by 8 cubic, periodic and stoichiometric cells of 174 atoms, with no surface and no hydrogen of their own. A learned potential cooled each from a melt, at 10 K/ps from 1,900 to 700 K, at no pressure. r²SCAN relaxed the cells to zero pressure, though a cube keeps a shear stress of about 1 GPa, and aged them: it put a vacancy (neutral, and +2) or a proton at each O, or a hydride beside each metal atom, relaxed, undid that and relaxed again, and kept any form that was over 0.04 eV lower with no O–O or metal–metal bond. A wider search can still find lower ones. A sputtered or ALD film isn't made so, and its structure may differ.", "known_errors": "At 34 sites r²SCAN's search was repeated with twice the effort and another seed. Of their 50 lowest barriers, 37 stayed within 0.05 eV. The rest moved by a median of 24%, and three several-fold, mostly as the defect began in another form. At the full cutoff and with opposite finite differences, 12 hops' r²SCAN prefactors moved by 0.08 of a decade (root mean square; 20%), but the harmonic approximation itself wasn't tested. Converged again in cells eight times as large, in r²SCAN at the lower cutoff, 61 barriers moved by 0.10 eV (root mean square; 12% of their mean), and most where the defect rearranges the film widely. Nine more had saddles whose filled level lay over r²SCAN's conduction edge or within 0.3 eV of it, and at least four of those ionised. Even with their electrons kept at the defect, the nine fell by 25% on average (17% in HSE06 at those structures), and two by over 75%. At the same structures, 31 r²SCAN barriers differed in VASP by 0.05 eV (root mean square; 6%). Against the RPA at the same structures, 36 barriers of defects with H were on average 12% lower in r²SCAN, and 7 to 8% in HSE06 and DD-PBE0, while HISS's scattered by 12%. For 24 of bare vacancies, the root mean square difference was 5% in HSE06 and DD-PBE0, 10% in r²SCAN and 14% in HISS.", "lab_check": "We found no measured barrier or rate that is known to be this defect's, so these values are unchecked. Models of films' anneals and transistors' drift that were built on like calculations have missed their tests against measurements.", "cell": {"atoms": "In12 Ga48 Zn12 O102", "side_Å": 12.89, "film's_density_g/cm³": 5.53}, "site": "cell 7, site 104, an O that was chosen beside its cell's widest void", "charges": [{"charge": "0", "start": {"hydrogen_is": "H₂", "hydrogen": [{"nearest_O_Å": 2.281, "other_H_Å": 0.744, "Bader_charge_e": 0.02}, {"nearest_O_Å": 2.321, "other_H_Å": 0.744, "Bader_charge_e": -0.03}]}, "search": "99 relaxations at neighbouring places, 78 NEBs and 71 saddles", "ionising": "It can give electrons to the conduction band, as it becomes two hydroxyls. In r²SCAN the lowest such way found has its top 2.00 eV over the start. That is only an upper bound, and has no rate, since the band lies well over its true edge at this k-point.", "hops": [{"hop": "H₂ moves to another place", "saddles_on_the_way": 1, "H_moves_Å": [3.84, 3.97], "film's_change": {"furthest_move": "O by 0.63 Å", "move_over_0.5_Å": "1 O", "bonds_made": "1 In–O and 1 Zn–O"}, "saddle": {"its_unstable_mode_moves_most": "H", "hydrogen": [{"nearest_O_Å": 2.059, "its_metals": "In at 2.39 Å (6 O)", "other_H_Å": 0.743, "Bader_charge_e": -0.07}, {"nearest_O_Å": 1.91, "other_H_Å": 0.743, "Bader_charge_e": 0.05}], "atoms_within_3.5_Å_of_the_moving_H_xyz": "H 0.00 0.00 0.00; H -0.28 -0.23 0.65; O -0.06 -0.74 -1.76; Zn -1.48 -1.85 -0.93; O -0.74 1.85 1.66; O 0.37 -1.29 2.29; In 0.85 0.72 2.54; O -1.50 1.88 -1.42; Ga -0.78 0.67 -2.61; Ga 1.14 -2.16 -1.78; O 0.03 -3.05 -0.30; O 2.51 1.22 1.46; O -3.00 -0.68 -0.74; In -0.47 3.15 -0.03; Ga -2.38 1.09 1.96; O 2.75 -1.27 -1.27; Ga 0.58 -2.99 1.53", "imaginary_wavenumber_cm⁻¹": 296}, "end": {"hydrogen_is": "H₂", "hydrogen": [{"nearest_O_Å": 1.906, "other_H_Å": 0.749, "Bader_charge_e": 0.06}, {"nearest_O_Å": 2.287, "its_metals": "Zn at 2.09 Å (5 O)", "other_H_Å": 0.749, "Bader_charge_e": -0.08}]}, "end_over_the_start_eV": {"r²SCAN": 0.49, "HSE06": 0.47, "DD-PBE0": 0.46, "HISS": 0.46, "HSE06, relaxed": 0.48}, "barrier_eV": {"r²SCAN": 0.66, "HSE06": 0.65, "DD-PBE0": 0.64, "HISS": 0.64, "HSE06, relaxed": 0.65}, "barrier's_range_across_methods": {"eV": 0.02, "percent_of_their_mean": 3}, "zero-point_change_eV": 0.01, "rates": {"100 °C": {"prefactor_THz": 2.4, "log10_of_the_rate_per_second": {"r²SCAN": 3.4, "HSE06": 3.6, "DD-PBE0": 3.7, "HISS": 3.7, "HSE06, relaxed": 3.6}, "range_in_decades": 0.2, "H's_rate_over_D's": 1.3}, "250 °C": {"prefactor_THz": 2.7, "log10_of_the_rate_per_second": {"r²SCAN": 6.1, "HSE06": 6.2, "DD-PBE0": 6.2, "HISS": 6.2, "HSE06, relaxed": 6.1}, "range_in_decades": 0.2, "H's_rate_over_D's": 1.4}, "400 °C": {"prefactor_THz": 2.8, "log10_of_the_rate_per_second": {"r²SCAN": 7.5, "HSE06": 7.6, "DD-PBE0": 7.6, "HISS": 7.6, "HSE06, relaxed": 7.6}, "range_in_decades": 0.1, "H's_rate_over_D's": 1.4}}}, {"hop": "H₂ moves to another place", "saddles_on_the_way": 2, "H_moves_Å": [4.64, 4.62], "film's_change": {"furthest_move": "O by 0.61 Å", "move_over_0.5_Å": "1 O", "bonds_made": "1 In–O"}, "saddle": {"its_unstable_mode_moves_most": "H", "hydrogen": [{"nearest_O_Å": 2.001, "other_H_Å": 0.74, "Bader_charge_e": 0.03}, {"nearest_O_Å": 1.995, "other_H_Å": 0.74, "Bader_charge_e": -0.05}], "atoms_within_3.5_Å_of_the_moving_H_xyz": "H 0.00 0.00 0.00; H 0.23 0.67 -0.20; O -1.72 -0.94 -0.42; O 1.42 -1.53 -0.16; Ga -2.04 0.86 -1.09; O -1.56 1.95 0.31; In 2.48 0.15 0.72; O 1.74 1.97 -0.01; Ga -0.81 -2.38 -1.16; Zn 0.22 2.48 1.25; Ga -2.54 -1.35 1.16; O 1.59 0.36 -2.65; Ga 2.14 -1.28 -1.92; O -0.26 1.34 2.94; O -1.55 0.60 -2.81; O 0.32 -2.04 -2.55; Ga 1.92 2.07 -1.88", "imaginary_wavenumber_cm⁻¹": 314}, "end": {"hydrogen_is": "H₂", "hydrogen": [{"nearest_O_Å": 2.188, "its_metals": "Ga at 2.13 Å (4 O)", "other_H_Å": 0.746, "Bader_charge_e": -0.05}, {"nearest_O_Å": 2.215, "other_H_Å": 0.746, "Bader_charge_e": 0.04}]}, "end_over_the_start_eV": {"r²SCAN": 0.6, "HSE06": 0.6, "DD-PBE0": 0.61, "HISS": 0.64, "HSE06, relaxed": 0.6}, "barrier_eV": {"r²SCAN": 0.85, "HSE06": 0.85, "DD-PBE0": 0.85, "HISS": 0.89, "HSE06, relaxed": 0.85}, "barrier's_range_across_methods": {"eV": 0.04, "percent_of_their_mean": 5}, "zero-point_change_eV": 0.04, "other_saddles_that_slow_it": [{"over_r²SCAN's_highest_eV": {"r²SCAN": -0.08, "HSE06": -0.07, "DD-PBE0": -0.06, "HISS": -0.03}, "imaginary_wavenumber_cm⁻¹": 243, "zero-point_change_eV": 0.04, "prefactor_THz": {"100 °C": 0.61, "250 °C": 0.8, "400 °C": 0.89}}], "rates": {"100 °C": {"prefactor_THz": 0.99, "log10_of_the_rate_per_second": {"r²SCAN": 0.5, "HSE06": 0.4, "DD-PBE0": 0.4, "HISS": -0.2, "HSE06, relaxed": 0.4}, "range_in_decades": 0.7, "H's_rate_over_D's": 1.1}, "250 °C": {"prefactor_THz": 1.3, "log10_of_the_rate_per_second": {"r²SCAN": 3.8, "HSE06": 3.8, "DD-PBE0": 3.7, "HISS": 3.3, "HSE06, relaxed": 3.8}, "range_in_decades": 0.5, "H's_rate_over_D's": 1.2}, "400 °C": {"prefactor_THz": 1.4, "log10_of_the_rate_per_second": {"r²SCAN": 5.7, "HSE06": 5.6, "DD-PBE0": 5.6, "HISS": 5.2, "HSE06, relaxed": 5.6}, "range_in_decades": 0.4, "H's_rate_over_D's": 1.3}}, "notes": ["Its rates, and H's over D's (in r²SCAN), count the other saddle given too, while the barrier and the prefactor beside them are those of r²SCAN's highest alone. A height over it is from single points at both saddles, as the search left them, with spin tested only at a narrow gap. Relaxed HSE06 takes HSE06's."]}, {"hop": "from H₂ to one H on metal and a hydroxyl", "saddles_on_the_way": 2, "H_moves_Å": [2.31, 0.21], "film's_change": {"furthest_move": "Ga by 0.99 Å", "move_over_0.5_Å": "2 Ga and 3 O", "bonds_broken": "3 Ga–O", "bonds_made": "2 Ga–O and 1 Zn–O"}, "saddle": {"its_unstable_mode_moves_most": "H", "hydrogen": [{"nearest_O_Å": 1.303, "next_O_Å": 2.63, "between_those_O_Å": 2.65, "nearest_O's_metals": "Ga at 1.89 Å (4 O), In at 2.08 Å (6 O), In at 2.51 Å (6 O)", "other_H_Å": 0.959, "Bader_charge_e": 0.39}, {"nearest_O_Å": 2.238, "its_metals": "Ga at 1.87 Å (4 O)", "other_H_Å": 0.959, "Bader_charge_e": -0.41}], "atoms_within_3.5_Å_of_the_moving_H_xyz": "H 0.00 0.00 0.00; H -0.23 0.02 -0.93; O 0.30 0.36 1.22; Ga 1.47 1.73 0.65; In -1.67 1.79 0.60; Ga -1.80 -0.60 -1.76; O 0.08 2.63 -0.13; O -1.40 -2.14 -0.85; O 2.60 0.76 -0.36; O -2.80 0.59 -0.75; In -0.45 -0.60 2.91; O 1.43 -2.62 -0.69; O -2.16 0.46 2.22; O 2.65 -1.47 1.70", "imaginary_wavenumber_cm⁻¹": 835}, "end": {"hydrogen_is": "one H on metal and a hydroxyl", "hydrogen": [{"nearest_O_Å": 0.972, "next_O_Å": 1.94, "between_those_O_Å": 2.68, "nearest_O's_metals": "Ga at 2.00 Å (5 O), In at 2.10 Å (6 O)", "other_H_Å": 2.584, "Bader_charge_e": 0.61}, {"nearest_O_Å": 2.538, "its_metals": "Ga at 1.55 Å (3 O)", "other_H_Å": 2.584, "Bader_charge_e": -0.4}]}, "end_over_the_start_eV": {"r²SCAN": 0.11, "HSE06": 0.09, "DD-PBE0": 0.09, "HISS": 0.12, "HSE06, relaxed": 0.09}, "barrier_eV": {"r²SCAN": 0.98, "HSE06": 1.09, "DD-PBE0": 1.15, "HISS": 1.3, "HSE06, relaxed": 1.09}, "barrier's_range_across_methods": {"eV": 0.32, "percent_of_their_mean": 28}, "zero-point_change_eV": -0.06, "rates": {"100 °C": {"prefactor_THz": 63.0, "log10_of_the_rate_per_second": {"r²SCAN": 0.5, "HSE06": -1.0, "DD-PBE0": -1.7, "HISS": -3.8, "HSE06, relaxed": -0.9}, "range_in_decades": 4.3, "H's_rate_over_D's": 2.9}, "250 °C": {"prefactor_THz": 25.0, "log10_of_the_rate_per_second": {"r²SCAN": 3.9, "HSE06": 2.9, "DD-PBE0": 2.3, "HISS": 0.9, "HSE06, relaxed": 2.9}, "range_in_decades": 3.1, "H's_rate_over_D's": 2.4}, "400 °C": {"prefactor_THz": 15.0, "log10_of_the_rate_per_second": {"r²SCAN": 5.8, "HSE06": 5.0, "DD-PBE0": 4.6, "HISS": 3.4, "HSE06, relaxed": 5.0}, "range_in_decades": 2.4, "H's_rate_over_D's": 2.1}}}], "notes": ["It also shifts to and from a neighbouring place, over less than 0.2 eV and with too low a barrier back to count as a hop."]}], "note_on_the_runs": "A run of rough relaxations has up to four, with the time of all and the steps of the longest.", "run_times": ["rough r²SCAN relaxations of a search, in our DFT code, 9 runs (176 atoms): 88 to 466 s each on 8 vCPUs (AMD EPYC).", "rough r²SCAN bands, with their saddles and descents, in our DFT code, 46 runs (176 atoms): 95 to 2,359 s each on 8 vCPUs (AMD EPYC, Intel Xeon).", "rough r²SCAN relaxations of a search, in our DFT code, 18 runs (176 atoms): 134 to 1,040 s each on 4 vCPUs (AMD EPYC, Intel Xeon).", "rough r²SCAN bands, with their saddles and descents, in our DFT code, 32 runs (176 atoms): 309 to 4,524 s each on 4 vCPUs (AMD EPYC, Intel Xeon).", "r²SCAN saddle search and single point, in our DFT code, 4 runs (176 atoms): 327 to 1,379 s each on 8 vCPUs (Intel Xeon).", "single points in HSE06, DD-PBE0, HISS, with the search for lower states, in our DFT code, 6 runs (176 atoms): 43 to 79 s each on one H100.", "HSE06 saddle search and single point, in our DFT code, 3 runs (176 atoms): 31 to 32 s each on one H100.", "r²SCAN relaxation and single point, in our DFT code, 3 runs (176 atoms): 351 to 385 s each on 8 vCPUs (Intel Xeon).", "HSE06 relaxation and single point, in our DFT code, 3 runs (176 atoms): 26 to 43 s each on one H100.", "the whole cell's rough r²SCAN force constants, by finite differences, in our DFT code, 5 runs (176 atoms): 184 to 223 s each on one H100.", "single points in r²SCAN, HSE06, DD-PBE0, HISS, with the search for lower states, in our DFT code, 2 runs (176 atoms): 41 to 43 s each on one H100."]}